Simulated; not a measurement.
{"series": "Adsorption of oxidants on α-cristobalite SiO₂(101) with 4.9 F per nm²", "what_changes": "the oxidant", "about": "These values are gathered from the members' own records, and the series may have further members that aren't given here. A pair of members is compared in the methods that have both. The methods disagree on it if two put it in opposite orders, each by more than any stated margin, and it's otherwise too close to tell if one is within that margin. Signs are counted likewise. A percentage is null where the mean size is within the margin. Agreement between methods doesn't show that they're right.", "quantities": [{"quantity": "adsorption energy, in eV", "methods_and_checks": ["Plane-wave PAW DFT, with one adsorbate in a periodic slab's cell. A learned potential proposed the poses, r²SCAN+rVV10 relaxed the best, and the other functionals took its lowest structure, which they relaxed again on metals and left as it was elsewhere, so another form may be lower in them. Each value is for the lowest structure found in which the adsorbate stays whole, counted from the clean slab and the free adsorbate, and is negative for binding. A member that reacted in every start, or in effect in its lowest structure, is missing. Reactions weren't searched for and no barrier was calculated, so a member with no remark on a lower product may be only metastable too. Members can also differ in their cell, as each one's coverage shows, and unlike surfaces in their slab's thickness and in how fully they're ended."], "members": [{"member": "H2O", "note": "0.6 per nm²; no bond to the surface; its class is unchecked against measurements", "r²SCAN+rVV10": -0.35, "rev-vdW-DF2": -0.26, "RPBE-D3": -0.24, "HSE06-D3": -0.27, "ωB97M-V": -0.33}, {"member": "H2O2", "note": "0.6 per nm²; no bond to the surface; its class is unchecked against measurements", "r²SCAN+rVV10": -0.42, "rev-vdW-DF2": -0.32, "RPBE-D3": -0.26, "HSE06-D3": -0.31, "ωB97M-V": -0.39}, {"member": "O2", "note": "0.6 per nm²; no bond to the surface; its class is unchecked against measurements", "r²SCAN+rVV10": -0.15, "rev-vdW-DF2": -0.1, "RPBE-D3": -0.1, "HSE06-D3": -0.09, "ωB97M-V": -0.13}, {"member": "O3", "note": "0.6 per nm²; no bond to the surface; its class is unchecked against measurements", "r²SCAN+rVV10": -0.29, "rev-vdW-DF2": -0.2, "RPBE-D3": -0.15, "HSE06-D3": -0.18, "ωB97M-V": -0.26}, {"member": "N2O", "note": "0.6 per nm²; no bond to the surface; its class is unchecked against measurements", "r²SCAN+rVV10": -0.24, "rev-vdW-DF2": -0.17, "RPBE-D3": -0.18, "HSE06-D3": -0.2, "ωB97M-V": -0.24}, {"member": "CO2", "note": "0.6 per nm²; no bond to the surface; its class is unchecked against measurements", "r²SCAN+rVV10": -0.24, "rev-vdW-DF2": -0.18, "RPBE-D3": -0.19, "HSE06-D3": -0.21, "ωB97M-V": -0.23}], "agreement": {"margin": 0.05, "all methods": {"on_each_member's_sign": {"agree": 6, "disagree": 0}, "on_each_pair's_order": {"agree": 9, "disagree": 0, "too_close_to_tell": 6}}, "rev-vdW-DF2 against r²SCAN+rVV10": {"on_each_member's_sign": {"agree": 6, "disagree": 0}, "on_each_pair's_order": {"agree": 12, "disagree": 0, "too_close_to_tell": 3}, "mean_difference": 0.0767, "mean_absolute_difference_as_percent_of_the_mean_size": 27.2, "mean_absolute_difference_in_changes_between_members_as_percent_of_their_mean_size": 20.8}, "RPBE-D3 against r²SCAN+rVV10": {"on_each_member's_sign": {"agree": 6, "disagree": 0}, "on_each_pair's_order": {"agree": 9, "disagree": 0, "too_close_to_tell": 6}, "mean_difference": 0.095, "mean_absolute_difference_as_percent_of_the_mean_size": 33.7, "mean_absolute_difference_in_changes_between_members_as_percent_of_their_mean_size": 50.3}, "HSE06-D3 against r²SCAN+rVV10": {"on_each_member's_sign": {"agree": 6, "disagree": 0}, "on_each_pair's_order": {"agree": 11, "disagree": 0, "too_close_to_tell": 4}, "mean_difference": 0.0717, "mean_absolute_difference_as_percent_of_the_mean_size": 25.4, "mean_absolute_difference_in_changes_between_members_as_percent_of_their_mean_size": 36.4}, "ωB97M-V against r²SCAN+rVV10": {"on_each_member's_sign": {"agree": 6, "disagree": 0}, "on_each_pair's_order": {"agree": 12, "disagree": 0, "too_close_to_tell": 3}, "mean_difference": 0.0183, "mean_absolute_difference_as_percent_of_the_mean_size": 6.5, "mean_absolute_difference_in_changes_between_members_as_percent_of_their_mean_size": 12.1}}}]}